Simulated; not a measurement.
{"formula": "YAu2O4", "space_group": "C2/c", "property": "orbital make-up of the electronic states", "method": {"name": "r²SCAN, with Löwdin's projections of the states", "program": "our DFT code", "known_error": "In our tests on 61 crystals, our DFT code and VASP agreed within 0.05 eV on a centre and 1 point on a share nine times in ten, but another choice of orbitals often changes a share by 10 to 60% of itself, and typically moves a centre by 0.1 eV, or by 0.3 for an early metal's d and 0.7 for a metal's p."}, "notes": ["Our DFT code projects the states on free atoms' orbitals, made orthogonal by Löwdin's method, and our own script averages over energy, so counts and shares are approximate.", "A shell's centre is the mean energy of the middle 80% of its filled states, over all its element's atoms, and its marks are the means around their 10% and 90% points. Its count includes its share of the bonds, so a formally empty shell has one too.", "What a shell has below the lowest energy that is counted, as in the 2s bands of N, O and F, is left out, so its count can be short.", "Energies are from the valence-band top, and states are counted down to −12 eV. A shell may have gaps between its marks, so its centre is a mean and needn't be a level. Weight in a distant band can pull a mark far out, and the centre too.", "The shares of the highest filled and the lowest empty state are means over any states that are degenerate with them. Those within 0.3 eV can differ, since a flatter band nearby can outweigh that state.", "The rest of the states lies in shells that aren't named, such as most elements' outer s, or in no orbital, as between the atoms. Most metals' empty p shells aren't projected on, so their neighbours' counts and shares take in part of that weight.", "The d shell of Y is wide enough to take in part of the neighbours' states, so its weight in the filled states can be too high.", "These states are calculated without spin–orbit coupling, which would split Au 5d.", "The remaining notes are on the crystal's structure and ground state.", "r²SCAN can choose the wrong magnetic order, or give one to a crystal that really has none."], "caution": "The crystal's structure or ground state is in some doubt; see the notes after the results.", "values": {"filled_shells": {"Y 4d": {"electrons_per_atom": 1.1, "centre_eV": -4.55, "lower_mark_eV": -7.3, "upper_mark_eV": -2.1}, "Au 5d": {"electrons_per_atom": 9.0, "centre_eV": -4.59, "lower_mark_eV": -7.2, "upper_mark_eV": -2.1}, "O 2p": {"electrons_per_atom": 4.9, "centre_eV": -4.2, "lower_mark_eV": -7.2, "upper_mark_eV": -2.0}}, "shares_within_0.3_eV_of_the_valence_band_top_percent": {"O 2p": 50, "Au 5d": 41, "Y 4d": 3, "the rest": 5}, "shares_within_0.3_eV_of_the_conduction_band_bottom_percent": {"Au 5d": 45, "O 2p": 43, "Y 4d": 5, "the rest": 7}, "shares_of_the_highest_filled_state_percent": {"O 2p": 52, "Au 5d": 40, "Y 4d": 3, "the rest": 5}, "shares_of_the_lowest_empty_state_percent": {"Au 5d": 46, "O 2p": 39, "Y 4d": 6, "the rest": 8}}, "structure": {"cell": {"a": 8.311, "b": 10.007, "c": 5.926, "beta": 133.02}, "sites": [["Y", "4e", 0, 0.3756, 0.25], ["Au", "4a", 0, 0, 0], ["Au", "4c", 0.25, 0.25, 0], ["O", "8f", 0.1749, 0.1832, 0.2383], ["O", "8f", 0.1795, 0.4275, 0.0788]], "relaxed_in": "r²SCAN", "starting_structure": "a guess, made by putting other elements into another crystal's structure, and relaxing or resizing it with learned potentials"}, "ground_state": {"method": "r²SCAN", "program": "our DFT code", "energy_above_hull_meV_per_atom": 35, "magnetic_order": "antiferromagnetic"}, "notes_on_the_results": {"notes": ["The remaining notes are on the crystal's structure and ground state.", "Without a U, the gap in r²SCAN of a compound with moments on an open d shell can be several times too narrow."]}, "run_times": {"this_property": ["Our DFT code, r²SCAN single point with density of states (28 atoms, 75 k-points, 540-point k-mesh for the density of states, spin-polarised): 3.1 min on 16 vCPUs (AMD EPYC)."]}}